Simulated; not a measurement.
{"material": "amorphous Si₁₄Ga₁₃Te₇₃", "family": "chalcogenide glasses", "design": {"Ge": 0, "As": 0, "Sb": 0, "Si": 14, "Ga": 13, "chalcogens": {"Te": 100}}, "nominal_atomic_percent": {"Si": 14, "Ga": 13, "Te": 73.0}, "method": "One small cell of this glass, which a learned potential quenched from the melt. r²SCAN-D3 in the DFT code relaxed the atoms without spin, in a cell whose volume the potential had set, and HSE06 was run on the result. A gap lies between a cell's highest filled and lowest empty levels at Γ. The gap without tail states leaves about four orbitals per hundred atoms out of each band. The formation energy is from the elements' crystals, with no correction. The quench is many orders of magnitude faster than any real melt's, and the glass has no hydrogen or pores, so a deposited film may be denser or lighter. This composition may crystallise or unmix when it is really melted. In tests r²SCAN-D3 lowered the potential's resting cells by 20 to 75 meV/atom, so the potential's structures are approximate.", "check_against_measurements": "None of these values has been checked against measurements.", "atoms_in_the_cell": {"Ga": 10, "Si": 11, "Te": 57}, "shows_crystalline_order": false, "formation_energy_ev_per_atom": -0.054, "r2scan_gap_ev": 0.197, "r2scan_gap_without_tail_states_ev": 1.119, "hse06_gap_ev": 0.336, "hse06_gap_without_tail_states_ev": 1.47, "relaxation": {"converged": true, "steps": 28, "energy_change_ev": -2.647, "largest_force_left_ev_per_angstrom": 0.05}, "structure_from_the_learned_potential": {"cubic_cell_side_angstrom": 14.085, "positions_angstrom": {"Ga": [[5.75, 1.794, 3.658], [4.563, 9.509, 7.683], [6.989, 5.665, 2.49], [11.129, 5.374, 11.933], [4.43, 9.584, 11.739], [11.166, 8.733, 9.918], [13.496, 10.27, 2.051], [3.248, 4.12, 2.786], [13.081, 13.014, 4.513], [5.005, 7.771, 1.091]], "Si": [[6.569, 1.807, 10.97], [10.05, 11.122, 3.619], [5.654, 12.817, 4.584], [6.95, 10.862, 4.712], [1.211, 1.124, 12.531], [14.004, 4.017, 0.531], [1.395, 11.268, 13.474], [8.807, 1.71, 11.791], [13.628, 6.257, 8.893], [2.313, 9.452, 0.644], [7.329, 12.488, 11.851]], "Te": [[13.011, 10.909, 13.64], [11.071, 13.268, 2.839], [6.106, 8.725, 5.658], [12.922, 6.107, 13.732], [11.851, 2.362, 6.042], [6.623, 10.39, 13.006], [6.411, 1.375, 8.492], [12.779, 1.014, 12.441], [4.345, 10.173, 1.922], [7.866, 4.372, 5.75], [1.862, 3.556, 13.036], [0.882, 8.112, 2.177], [4.552, 6.38, 3.349], [10.353, 7.796, 7.595], [10.837, 11.324, 10.355], [8.795, 6.731, 4.166], [2.008, 13.606, 0.244], [1.866, 5.254, 8.807], [5.269, 13.973, 11.923], [5.034, 13.698, 2.351], [9.38, 3.748, 13.136], [13.818, 0.166, 9.192], [8.963, 2.31, 7.87], [7.23, 3.089, 1.911], [5.123, 12.029, 8.132], [3.56, 12.784, 5.965], [2.374, 11.103, 11.167], [7.339, 0.471, 5.254], [0.696, 11.921, 7.943], [4.532, 3.262, 0.662], [12.756, 6.941, 6.594], [2.559, 6.323, 6.357], [9.743, 7.603, 11.757], [6.328, 5.704, 7.634], [12.392, 11.596, 6.627], [5.469, 4.038, 11.353], [2.108, 9.015, 6.887], [8.996, 13.751, 13.285], [7.266, 6.953, 0.264], [3.82, 2.837, 4.953], [11.043, 5.347, 3.127], [12.54, 1.983, 0.933], [1.016, 11.826, 3.389], [0.061, 1.247, 5.072], [3.212, 7.582, 13.195], [10.444, 1.158, 9.946], [12.111, 4.42, 9.708], [2.189, 0.859, 10.212], [11.507, 9.125, 3.336], [9.117, 11.307, 5.986], [10.232, 2.785, 3.753], [0.654, 4.506, 2.889], [5.203, 8.1, 9.758], [7.9, 10.63, 2.393], [13.709, 8.299, 10.32], [8.195, 11.652, 9.581], [7.655, 5.109, 10.008]]}}, "structure_relaxed_by_dft": {"cubic_cell_side_angstrom": 14.085, "positions_angstrom": {"Ga": [[5.788, 1.887, 3.787], [4.238, 9.573, 7.556], [6.782, 5.789, 2.397], [11.224, 4.857, 12.032], [4.028, 9.373, 11.366], [10.885, 8.352, 9.996], [13.498, 10.439, 2.231], [3.293, 4.055, 2.721], [13.217, 13.422, 4.384], [4.797, 7.583, 0.862]], "Si": [[6.954, 1.725, 10.943], [10.082, 11.295, 3.938], [5.82, 13.089, 4.866], [6.954, 11.032, 4.981], [1.593, 0.982, 12.454], [14.035, 3.74, 0.542], [1.307, 11.358, 13.441], [9.096, 1.317, 11.897], [13.476, 6.123, 9.006], [2.3, 9.544, 0.521], [7.094, 12.563, 12.22]], "Te": [[12.956, 11.06, 13.829], [10.974, 13.468, 3.014], [5.669, 8.96, 5.422], [12.824, 5.83, 13.88], [11.813, 3.024, 5.522], [6.209, 10.316, 12.968], [6.686, 0.812, 8.619], [13.193, 0.865, 12.153], [4.609, 10.238, 1.395], [8.224, 4.425, 5.578], [1.835, 3.515, 12.931], [1.115, 8.376, 2.357], [4.322, 6.469, 3.185], [10.161, 7.262, 7.68], [10.488, 10.89, 10.411], [8.497, 6.823, 4.135], [2.357, 13.534, 0.256], [1.753, 5.272, 8.804], [5.343, 0.27, 12.269], [4.978, 13.754, 2.61], [9.799, 3.164, 13.399], [0.178, 0.846, 9.033], [9.169, 1.614, 7.835], [6.959, 3.227, 1.869], [4.581, 11.966, 8.461], [3.743, 13.34, 6.24], [2.155, 11.141, 11.072], [7.726, 0.698, 5.026], [0.057, 12.205, 8.337], [4.434, 3.294, 0.486], [12.705, 6.833, 6.682], [2.03, 6.6, 6.395], [9.437, 6.823, 11.56], [6.485, 4.942, 7.596], [12.091, 13.0, 6.731], [6.354, 4.145, 11.158], [1.726, 9.257, 6.96], [9.024, 13.442, 13.537], [7.125, 6.93, 0.119], [3.842, 3.01, 5.039], [10.712, 5.854, 2.481], [13.126, 1.425, 0.849], [1.039, 11.934, 3.618], [0.093, 1.818, 4.878], [2.886, 7.614, 13.039], [10.597, 0.629, 10.009], [12.166, 4.087, 9.716], [2.682, 0.937, 10.146], [11.62, 9.359, 3.665], [9.133, 11.275, 6.301], [10.571, 3.153, 3.057], [0.706, 4.526, 2.815], [5.16, 8.067, 9.498], [7.964, 10.768, 2.671], [13.412, 8.11, 10.508], [7.759, 11.172, 10.152], [8.648, 4.908, 9.437]]}}, "run_times": ["a learned potential's quench at 0.5 K/ps in LAMMPS, 4 melts to a run, 4 runs (400 atoms): 4,143 to 4,205 s each on 4 vCPUs (AMD EPYC).", "a learned potential's quench of 6 small cells in LAMMPS (78 atoms): 172 s on 4 vCPUs (AMD EPYC).", "r²SCAN-D3 relaxation, 6 runs (78 atoms): 309 to 620 s each on 16 vCPUs (Intel Xeon).", "r²SCAN-D3 single point, 6 runs (78 atoms): 13 to 48 s each on 16 vCPUs (Intel Xeon).", "HSE06 single point, 6 runs (78 atoms): 45 to 85 s each on 16 vCPUs (Intel Xeon)."]}